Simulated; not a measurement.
{"title": "A molecule breaks one of a surface atom's bonds (the etchant: HBr; the proton's relay: none; the surface: Si(100)-(2×1), with one Br on each dimer atom; the site: 1; the bond: to *Si (a back bond); the atom's end groups: Br₃; the atom's bonds to the solid: 1; the earlier steps: 2 × Br₂)", "sort": "a molecule breaks one of a surface atom's bonds", "series": [{"series": "A molecule breaks one of a surface atom's bonds (the proton's relay: none; the surface: Si(100)-(2×1), with one Br on each dimer atom; the site: 1; the bond: to *Si (a back bond); the atom's end groups: Br₃; the atom's bonds to the solid: 1; the earlier steps: 2 × Br₂)", "what_changes": "the etchant", "here": "HBr"}, {"series": "A molecule breaks one of a surface atom's bonds (the etchant: HBr; the proton's relay: none; the atom's end groups: Br₃; the atom's bonds to the solid: 1; the earlier steps: 2 × Br₂; the kind of bond: one to the solid)", "what_changes": "the surface and its site", "here": "Si(100)-(2×1), with one Br on each dimer atom; site 1; (*Si)SiBr₃; bond to *Si (a back bond)"}, {"series": "A molecule breaks one of a surface atom's bonds (the etchant: HBr; the proton's relay: none; the surface: Si(100)-(2×1), with one Br on each dimer atom; the site: 1; the atom's end groups at first: Br; the kind of bond: one to the solid; the earlier steps' gas: Br₂)", "what_changes": "the number of earlier steps on that atom, and where an atom has unlike bonds the one that breaks", "here": "2, (*Si)SiBr₃, bond to *Si (a back bond)"}, {"series": "A molecule breaks one of a surface atom's bonds (the etchant: HX; the proton's relay: none; the surface: Si(100)-(2×1), with one X on each dimer atom; the site: 1; the bond: to *Si (a back bond); the atom's end groups: X₃; the atom's bonds to the solid: 1; the earlier steps: 2 × X₂)", "what_changes": "the halogen X", "here": "Br"}], "method": "The structures were to be converged with r²SCAN+rVV10 on a slab, in the DFT code, after any search for them with a learned potential.", "no_result": "The step wasn't searched, since the product of the earlier step (*Si)₂SiBr₂ + Br₂(g) → (*Si)SiBr₃ + *SiBr rearranged as it relaxed. ", "run_times": ["search for the lowest product with the learned potential PET-MAD and D3(BJ), 3 runs (82 to 84 atoms): 128 to 307 s each on 16 vCPUs (AMD EPYC, Intel Xeon).", "r²SCAN+rVV10 relaxation, with the learned potential PET-MAD choosing the steps, 7 runs (80 to 84 atoms): 28 to 39 s each on 16 vCPUs (AMD EPYC).", "r²SCAN+rVV10 single point, with a search for lower electronic states, 7 runs (80 to 84 atoms): 43 to 47 s each on 16 vCPUs (AMD EPYC).", "r²SCAN+rVV10 relaxation of a molecule in the DFT code, with the learned potential PET-MAD choosing the steps (2 atoms): 9 s on 8 vCPUs (AMD EPYC).", "r²SCAN+rVV10 single point of a molecule in the DFT code, with a search for lower electronic states (2 atoms): 12 s on 8 vCPUs (AMD EPYC)."]}